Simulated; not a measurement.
{"formula": "Ti3SiC", "space_group": "Pnma", "property": "orbital make-up of the electronic states", "method": {"name": "r²SCAN, with Löwdin's projections of the states", "program": "our DFT code", "known_error": "In our tests on 61 crystals, our DFT code and VASP agreed within 0.05 eV on a centre and 1 point on a share nine times in ten, but another choice of orbitals often changes a share by 10 to 60% of itself, and typically moves a centre by 0.1 eV, or by 0.3 for an early metal's d and 0.7 for a metal's p."}, "notes": ["Our DFT code projects the states on free atoms' orbitals, made orthogonal by Löwdin's method, and our own script averages over energy, so counts and shares are approximate.", "A shell's centre is the mean energy of the middle 80% of its filled states, over all its element's atoms, and its marks are the means around their 10% and 90% points. Its count includes its share of the bonds, so a formally empty shell has one too.", "Energies are from the Fermi level, and states are counted down to −17 eV. A shell may have gaps between its marks, so its centre is a mean and needn't be a level. Weight in a distant band can pull a mark far out, and the centre too.", "Densities of states are of both spins, and are converged to about 5%, except beside narrow peaks and in dips. Those at the Fermi level are averaged over about 0.1 eV, so beside a steep edge they take in its tail.", "The rest of the states lies in shells that aren't named, such as most elements' outer s, or in no orbital, as between the atoms. Most metals' empty p shells aren't projected on, so their neighbours' counts and shares take in part of that weight."], "structure": {"cell": {"a": 7.21, "b": 3.155, "c": 11.811}, "sites": [["Ti", "4c", 0.0236, 0.25, 0.1039], ["Ti", "4c", 0.1671, 0.25, 0.5016], ["Ti", "4c", 0.2955, 0.25, 0.7913], ["Si", "4c", 0.4186, 0.25, 0.1725], ["C", "4c", 0.1575, 0.25, 0.9457]], "relaxed_in": "r²SCAN", "starting_structure": "a guess, made by putting other elements into another crystal's structure, and relaxing or resizing it with learned potentials"}, "values": {"filled_shells": {"Ti 3d": {"electrons_per_atom": 2.9, "centre_eV": -1.99, "lower_mark_eV": -5.7, "upper_mark_eV": -0.3}, "Si 3p": {"electrons_per_atom": 3.2, "centre_eV": -2.97, "lower_mark_eV": -5.1, "upper_mark_eV": -1.7}, "C 2p": {"electrons_per_atom": 3.4, "centre_eV": -3.42, "lower_mark_eV": -4.8, "upper_mark_eV": -2.2}}, "states_at_the_fermi_level_per_eV_per_atom": 0.54, "mean_states_per_eV_per_atom_in_ranges_from_the_fermi_level": {"−1.5 to 0 eV": 0.63, "−0.3 to 0 eV": 0.6, "0 to 0.3 eV": 0.5, "0 to 1.5 eV": 0.55}, "shares_at_the_fermi_level_percent": {"Ti 3d": 87, "Si 3p": 5, "C 2p": 3, "the rest": 6}, "states_at_the_fermi_level_per_eV_per_atom_of_its_element": {"Ti 3d": 0.78, "Si 3p": 0.12, "C 2p": 0.073}}, "ground_state": {"method": "r²SCAN", "program": "our DFT code", "energy_above_hull_meV_per_atom": 0, "magnetic_order": "none"}, "notes_on_the_results": {"notes": ["Within 1.5 eV of the Fermi level the density of states, per eV and atom and averaged over about 0.1 eV, is highest (1.01) at −0.70 eV. It stays above half of that from −1.13 to +0.13 eV. Within 1.5 eV of the Fermi level it is lowest (0.19) at the lower end of that range."]}, "run_times": {"this_property": ["Our DFT code, r²SCAN single point with density of states (20 atoms, 165 k-points, 1,134-point k-mesh for the density of states): 39 s on 16 vCPUs (AMD EPYC)."]}}